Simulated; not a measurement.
{"property": "binding of a point defect to a dislocation", "host": "Ta", "host_structure": "bcc", "dislocation": "1/2⟨111⟩ 71° mixed dislocation", "burgers_vector": "1/2⟨111⟩, 2.84 Å long", "line": "⟨111⟩", "glide_plane": "{110}", "defect": "Cu in place of Ta", "series": ["Substitutes for Ta, and its vacancy, at the 1/2⟨111⟩ 71° mixed dislocation in Ta, by defect", "Cu in place of Ta at the dislocations of Ta, by dislocation", "Substitutional Cu at the 1/2⟨111⟩ 71° mixed dislocation in bcc elements, by host"], "definition": "The defect's energy in the perfect crystal less that at its best place found at the core, each over the same cell without it, so that a positive value means attraction. The defect is defined by the atoms added and removed, and may take any shape.", "cell": "A periodic cell of 414 atoms, 8.5 Å long along the line, has two straight dislocations of opposite sign. Each lies 19 Å from the nearest other, and the cell was strained to cancel its mean normal stresses across the line, which leaves shear stresses of up to 0.2 GPa. One dislocation takes the defect.", "method": "Plane-wave PAW DFT in our DFT code, at 0 K, with no vibrations or spin–orbit coupling. Every run has a cutoff of 330 eV (the middle of its fade, and below the program's default for many elements), with our DFT code's larger frozen core for Ta, and Gaussian smearing of 0.25 eV. PBEsol relaxed the structures, at its own lattice. The values in r²SCAN and RPBE are single points on those, scaled to each one's own volume. Each supercell's energy follows our DFT code's search for lower electronic states, magnetic ones included. The reference is a perfect supercell of 216 atoms with the same length along the line. Forces are under 0.02 eV/Å, with the atoms over 11 Å across the line from the defect held, on a 1×1×2 k-mesh that is shifted by a quarter step. Half-shifted meshes of 2×2×7 and 3×3×7 in the two cells, run from the same moments with no new search, change PBEsol's binding by +0.00 eV, which is added to each method's value. They also decide between places within 0.08 eV.", "search": "At the core the learned potential PET-MAD made 33 relaxations, from unlike sites and from random leaps. DFT relaxed 5 structures: the lowest of those and some sites picked for their strain or bonding. The perfect crystal was searched likewise, with 1 in DFT.", "known_errors": "This kind of calculation narrowly missed its check against measurements. r²SCAN gave 9 of 13 bindings within a factor of 1.5 (median error 18%), while H in Al, N in Fe, O in Ta and Ag in Al were 36 to 70% too weak. Differences between like cases had 13 of 16 signs right, but a median error of 53%, where 50% was allowed. That covers only the hosts Al, Fe, Ni, Cu, Ag, Ta and W. In a test with embedded-atom potentials, this cell bound a vacancy 14% more strongly in W and 15% more strongly in Fe than a cell over twice as wide. In 5 DFT repeats, a line at least half as long again changed the binding by 0.015 eV (3%) on average. In 11 random cases, a search twice as wide and from another seed changed none by over 0.03 eV (3%). On nine bindings in Al, Cu, Mo and W, eight of them in smaller cells, r²SCAN in VASP differed by 0.012 eV (2%) on average, and by at most 0.035 eV (9%). On 27 in Al, Nb and Ta it differed by 0.029 eV (4%) on average, and most for Fe, whose moments differed too: by 0.12 eV (14%) in Ta, and by 0.23 eV in Nb, where our DFT code found no binding. In 58 tests of r²SCAN, PBEsol and RPBE on small cells, these settings gave forces within 0.5% of those at 600 eV with the default cores.", "binding_energy_eV": {"PBEsol": 0.82, "r²SCAN": 0.9, "RPBE": 0.79}, "agreement": "All find attraction. They span 0.11 eV, or 13% of their mean size.", "by_place": {"about": "PBEsol's binding at each unlike place that it relaxed, on the relaxations' mesh, plus the finer meshes' change of the best place's binding. So the other rows can be 0.1 eV off.", "columns": ["x from the core's middle (Å)", "y", "the clean site's volume (% over the crystal's)", "nearest atoms", "binding (eV)"], "rows": [[-1.2, -0.8, -4.4, "11 Ta at 2.52–3.12 Å", 0.82], [1.3, -0.8, -4.3, "11 Ta at 2.52–3.11 Å", 0.83], [-3.8, -0.6, -1.4, "10 Ta at 2.54–3.11 Å", 0.45], [-2.6, -12.3, -0.2, "14 Ta at 2.80–3.30 Å", 0.03, "between the dislocations"], [-1.6, 2.0, 9.8, "12 Ta at 2.72–3.37 Å", -0.21]]}, "structures_in_PBEsol": {"about": "Of the main states. Atoms are given in Å from the guest, with z along the line, and at the core y normal to {110}. The crystal's nearest neighbours are 2.84 Å apart. A Löwdin charge depends on its basis, and suits only a comparison of the two places.", "clean_core": {"atoms_unlike_the_crystal's_by_common_neighbour_analysis_in_2.84_ang_of_line": {"other": 4}}, "at_the_core": {"ang_from_the_core's_middle": 1.5, "side": "the extra half-plane's (compressed)", "clean_site's_Voronoi_volume_percent_over_the_crystal's": -4.4, "nearest_atoms": "11 Ta at 2.52–3.12 Å", "ang_off_its_site": 0.17, "host_atoms_that_moved_over_0.3_bonds": 0, "Lowdin_charge_e": 0.7, "moment_added_to_the_cell_muB": 0.0, "atoms": ["Cu 0.00 0.00 0.00", "Ta -2.34 0.35 -0.87", "Ta 2.32 0.23 1.00", "Ta -1.28 -2.15 1.03", "Ta 1.24 -2.24 -0.91", "Ta 0.06 0.12 2.79", "Ta 0.02 0.12 -2.82", "Ta -0.22 2.55 1.32", "Ta 2.35 0.21 -1.76", "Ta -0.16 2.55 -1.47", "Ta -2.36 0.35 1.93", "Ta -1.30 -2.18 -1.82", "Ta 1.28 -2.26 1.93", "Ta 2.89 2.67 -0.27", "Ta -3.15 2.75 0.29"]}, "in_the_perfect_crystal": {"nearest_atoms": "14 Ta at 2.82–3.29 Å", "ang_off_its_site": 0.0, "host_atoms_that_moved_over_0.3_bonds": 0, "Lowdin_charge_e": 0.68, "moment_added_to_the_cell_muB": 0.0, "atoms": ["Cu 0.00 0.00 0.00", "Ta 1.33 -2.30 -0.94", "Ta -1.33 2.30 0.94", "Ta -2.66 0.00 -0.94", "Ta 2.66 0.00 0.94", "Ta 1.34 2.30 -0.95", "Ta -1.34 -2.30 0.95", "Ta 0.00 0.00 -2.83", "Ta 0.00 0.00 2.83", "Ta -1.34 -2.32 -1.90", "Ta 1.34 2.32 1.90", "Ta 1.34 -2.33 1.90", "Ta -1.34 2.33 -1.90", "Ta 2.68 0.00 -1.91", "Ta -2.68 0.00 1.91"]}}, "run_times": ["PBEsol relaxation of the host alone in the dipole's cell, with a search for lower electronic states, in our DFT code (414 atoms): 94 s on one H200.", "a search of a defect's sites and shapes, with the learned potential PET-MAD, 2 runs (216 to 414 atoms): 48 to 146 s each on 16 vCPUs (AMD EPYC, Intel Xeon).", "PBEsol relaxation of the defect in the dipole's cell, with a search for lower electronic states, in our DFT code, 5 runs (414 atoms): 88 to 90 s each on one H100.", "PBEsol single point of the host alone in the dipole's cell, on a finer mesh, in our DFT code (414 atoms): 33 s on one H200.", "PBEsol single point of the defect in the dipole's cell, on a finer mesh, in our DFT code, 2 runs (414 atoms): 34 s each on one H100.", "r²SCAN single point of the defect in the dipole's cell, with a search for lower electronic states, in our DFT code (414 atoms): 130 s on one H100.", "r²SCAN single point of the host alone in the dipole's cell, with a search for lower electronic states, in our DFT code (414 atoms): 128 s on one H100.", "RPBE single point of the defect in the dipole's cell, with a search for lower electronic states, in our DFT code (414 atoms): 72 s on one H100.", "RPBE single point of the host alone in the dipole's cell, with a search for lower electronic states, in our DFT code (414 atoms): 69 s on one H200.", "PBEsol relaxation of the host alone in the perfect supercell, with a search for lower electronic states, in our DFT code (216 atoms): 680 s on 16 vCPUs (AMD EPYC).", "PBEsol relaxation of the defect in the perfect supercell, with a search for lower electronic states, in our DFT code (216 atoms): 2,817 s on 16 vCPUs (Intel Xeon).", "PBEsol single point of the host alone in the perfect supercell, on a finer mesh, in our DFT code (216 atoms): 20 s on one H200.", "PBEsol single point of the defect in the perfect supercell, on a finer mesh, in our DFT code (216 atoms): 20 s on one H100.", "r²SCAN single point of the defect in the perfect supercell, with a search for lower electronic states, in our DFT code (216 atoms): 43 s on one H100.", "r²SCAN single point of the host alone in the perfect supercell, with a search for lower electronic states, in our DFT code (216 atoms): 1,587 s on 16 vCPUs (AMD EPYC).", "RPBE single point of the defect in the perfect supercell, with a search for lower electronic states, in our DFT code (216 atoms): 26 s on one H100.", "RPBE single point of the host alone in the perfect supercell, with a search for lower electronic states, in our DFT code (216 atoms): 688 s on 16 vCPUs (AMD EPYC)."]}